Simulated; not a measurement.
{"film": "amorphous In–Ga–Zn oxide (In:Ga:Zn = 1:1:4)", "defect": "an oxygen vacancy", "series": "Oxygen vacancies in amorphous In–Ga–Zn oxide (In:Ga:Zn = 1:1:4), from site to site", "method": "Plane-wave PAW DFT in our DFT code, at the one k-point (¼, ¼, ¼) and at the film's own fixed lattice. r²SCAN found the structures, with the middle of a smooth cutoff at 330 eV in the searches and then at 540 eV. HSE06, DD-PBE0 and HISS are single points at those structures, at 510 eV. DD-PBE0 has 1/ε∞ = 0.272 of exact exchange, by the film's calculated ε∞, and HISS is a double range-separated hybrid. An even number of electrons was relaxed without spin, and then tested for a lower magnetic state in r²SCAN, but in the hybrids only at saddles with a narrow gap. \"HSE06, relaxed\" is no single point, but has each structure converged again in HSE06. At each charge DFT relaxed starting structures about the site, and for a full shell that stayed there a learned potential proposed more. The lowest form at the site was taken, which needn't be the lowest in the cell. Where hops were searched, it then settled, step by step, into any lower minimum that it reaches with its electrons kept, either over less than 0.2 eV or, if that minimum is no hop away, by a way no higher than its lowest hop. Values are for the settled form unless they say otherwise. A vacancy lies at that O site of the perfect film which is left over when all O are matched to those by the least movement, so it can move while trapped electrons stay on some of the same metals. An ionised one often settles at another site, and its main level then includes that move. Annealing, which wasn't done, would let an ionised one find lower sites and the glass close up further about it, and so raise its levels. A hop moves an O or H by over 1.5 Å to another site, or changes what an H is bonded to. It keeps any trapped electrons at every minimum and saddle on its way, and in r²SCAN has a barrier back of at least 0.15 eV. Its barrier is r²SCAN's highest saddle over the start, with no zero-point energy or correction for images. Where it has several, those within 0.1 eV of that one were tested too, and some lower ones, as where its prefactor is large. Its rate adds the waiting time over any of them that lengthens the wait by a quarter or more in some method. An untested one may still be the slowest. A rate is along that one way, and counts no time in any minimum but the start. A hop's end may fall further. A single hop may be undone, so these aren't the activation energies of diffusion. Climbing-image nudged elastic bands (NEBs) ran towards the likeliest neighbouring minima. A saddle was sought at each hump, and any that converged was relaxed down both sides, until saddles, or NEBs with no hump, joined the two ends, or a few rounds had run. The lowest hops found are given, with each sort of end in turn. Rates are from harmonic transition-state theory with quantum modes and no thermal expansion, times Skodje and Truhlar's tunnelling factor for a parabolic barrier. A prefactor is one saddle's rate divided by exp(−barrier/kT), so it includes the zero-point energy, which the barrier leaves out. Every method's rate has r²SCAN's prefactor, in which any other mode within 15 cm⁻¹ of zero counts as 15. The modes are the whole cell's, at the lower cutoff. Structures and charges are r²SCAN's. In, Ga and Zn count as bonded to O within 2.65, 2.35 and 2.5 Å, and to H within 2.45, 2.2 and 2.25. A bond to O is broken or made if it passes that by 0.15 Å on both sides. Coordinates are in Å from the O, the vacant site, the H or the middle of two H.", "film's_making": "The film is modelled by 6 cubic, periodic and stoichiometric cells of 156 atoms, with no surface and no hydrogen of their own. A learned potential cooled each from a melt, at 10 K/ps from 1,900 to 700 K, at no pressure. 2 more of this film's cells were dropped for beginning to crystallise. r²SCAN relaxed the cells to zero pressure, though a cube keeps a shear stress of about 1 GPa, and aged them: it put a vacancy (neutral, and +2) or a proton at each O, or a hydride beside each metal atom, relaxed, undid that and relaxed again, and kept any form that was over 0.04 eV lower with no O–O or metal–metal bond. A wider search can still find lower ones. A sputtered or ALD film isn't made so, and its structure may differ.", "known_errors": "At 34 sites r²SCAN's search was repeated with twice the effort and another seed. Of their 50 lowest barriers, 37 stayed within 0.05 eV. The rest moved by a median of 24%, and three several-fold, mostly as the defect began in another form. At the full cutoff and with opposite finite differences, 12 hops' r²SCAN prefactors moved by 0.08 of a decade (root mean square; 20%), but the harmonic approximation itself wasn't tested. Converged again in cells eight times as large, in r²SCAN at the lower cutoff, 61 barriers moved by 0.10 eV (root mean square; 12% of their mean), and most where the defect rearranges the film widely. Nine more had saddles whose filled level lay over r²SCAN's conduction edge or within 0.3 eV of it, and at least four of those ionised. Even with their electrons kept at the defect, the nine fell by 25% on average (17% in HSE06 at those structures), and two by over 75%. At the same structures, 31 r²SCAN barriers differed in VASP by 0.05 eV (root mean square; 6%). Against the RPA at the same structures, 36 barriers of defects with H were on average 12% lower in r²SCAN, and 7 to 8% in HSE06 and DD-PBE0, while HISS's scattered by 12%. For 24 of bare vacancies, the root mean square difference was 5% in HSE06 and DD-PBE0, 10% in r²SCAN and 14% in HISS. ", "lab_check": "We found no measured barrier or rate that is known to be this defect's, so these values are unchecked. Models of films' anneals and transistors' drift that were built on like calculations have missed their tests against measurements.", "cell": {"atoms": "In12 Ga12 Zn48 O84", "side_Å": 12.43, "film's_density_g/cm³": 5.7}, "site": "cell 2, site 119 (In2Zn2), an O that was chosen at random, apart from its cell's others", "charges": [{"charge": "+2", "start": {"vacant_O_site_in_the_perfect_film": {"its_metals_(and_how_many_O_each_has)": "Zn at 2.08 Å (4 O), Zn at 2.12 Å (5 O), In at 2.15 Å (6 O), In at 2.18 Å (6 O)", "Bader_charge_e": -1.27, "electron's_potential_energy_over_the_mean_at_O_eV": 0.35}}, "search": "11 relaxations at neighbouring places, 15 NEBs and 15 saddles", "hops": [{"hop": "the vacancy moves", "saddles_on_the_way": 2, "at_the_highest": "a rearrangement on the way", "film's_change": {"furthest_move": "O by 2.24 Å", "move_over_0.5_Å": "1 O, 1 Ga, 2 Zn and 1 In", "bonds_broken": "1 In–O, 1 Ga–O and 2 Zn–O", "bonds_made": "2 In–O, 1 Ga–O and 1 Zn–O"}, "saddle": {"its_unstable_mode_moves_most": "Ga", "moving_O's_metals": "Zn at 1.95 Å (4 O), Zn at 2.06 Å (5 O), In at 2.11 Å (5 O)", "atoms_within_3.5_Å_of_the_moving_O_xyz": "O 0.00 0.00 0.00; Zn 0.61 1.02 1.54; Zn -1.08 -1.55 0.83; In -0.18 1.00 -1.85; Ga 1.44 -1.85 -1.21; O 1.19 -0.69 -2.57; O 0.21 -3.08 -0.75; O 1.82 1.87 -1.82; O 2.63 -1.80 0.11; O -2.66 -1.60 -0.81; O -2.64 -0.72 1.75; O -2.42 1.16 -1.86; O 0.32 -2.67 1.96; O 1.61 -0.04 2.91; Zn 2.05 -1.77 2.02; O 2.27 2.15 1.44", "imaginary_wavenumber_cm⁻¹": 119}, "end": {"metals_about_the_emptied_site": "InGaZn2"}, "end_over_the_start_eV": {"r²SCAN": -0.02, "HSE06": 0.02, "DD-PBE0": 0.01, "HISS": 0.01, "HSE06, relaxed": 0.02}, "barrier_eV": {"r²SCAN": 0.68, "HSE06": 0.75, "DD-PBE0": 0.77, "HISS": 0.87, "HSE06, relaxed": 0.74}, "barrier's_range_across_methods": {"eV": 0.18, "percent_of_their_mean": 24}, "repeats": [{"method": "Exact exchange with RPA correlation in our DFT code, on r²SCAN's orbitals, with a screening cutoff of 200 eV and at the same k-point and structures. The program warns of so coarse a mesh, but in one InGaZnO₄ cell a 2×2×2 one moved a level and two barriers by under 0.01 eV (about 1% of a barrier).", "barrier_eV": 0.73}], "zero-point_change_eV": -0.04, "other_saddles_that_slow_it": [{"over_r²SCAN's_highest_eV": {"r²SCAN": -0.01, "HSE06": -0.06, "DD-PBE0": -0.07, "HISS": -0.13}, "imaginary_wavenumber_cm⁻¹": 100, "zero-point_change_eV": -0.02, "prefactor_THz": {"100 °C": 12.0, "250 °C": 11.0, "400 °C": 11.0}}], "rates": {"100 °C": {"prefactor_THz": 31.0, "log10_of_the_rate_per_second": {"r²SCAN": 3.8, "HSE06": 3.2, "DD-PBE0": 3.0, "HISS": 1.8, "HSE06, relaxed": 3.3}, "range_in_decades": 2.1}, "250 °C": {"prefactor_THz": 28.0, "log10_of_the_rate_per_second": {"r²SCAN": 6.4, "HSE06": 6.0, "DD-PBE0": 5.9, "HISS": 5.0, "HSE06, relaxed": 6.1}, "range_in_decades": 1.4}, "400 °C": {"prefactor_THz": 26.0, "log10_of_the_rate_per_second": {"r²SCAN": 7.8, "HSE06": 7.6, "DD-PBE0": 7.5, "HISS": 6.8, "HSE06, relaxed": 7.6}, "range_in_decades": 1.0}}, "notes": ["Its rates count the other saddle given too, while the barrier and the prefactor beside them are those of r²SCAN's highest alone. A height over it is from single points at both saddles, as the search left them, with spin tested only at a narrow gap. Relaxed HSE06 takes HSE06's."]}, {"hop": "the vacancy moves", "saddles_on_the_way": 2, "film's_change": {"furthest_move": "O by 2.57 Å", "move_over_0.5_Å": "16 O, 2 Zn and 1 In", "bonds_broken": "6 In–O and 4 Zn–O", "bonds_made": "4 In–O, 1 Ga–O and 8 Zn–O"}, "saddle": {"its_unstable_mode_moves_most": "O", "moving_O's_metals": "Zn at 1.86 Å (4 O), In at 2.10 Å (5 O), In at 2.41 Å (6 O)", "atoms_within_3.5_Å_of_the_moving_O_xyz": "O 0.00 0.00 0.00; Zn -0.96 -1.51 0.50; In 1.42 0.49 -1.46; In 0.77 1.88 1.29; O 0.34 2.28 -0.78; In -1.73 1.94 -0.55; O -1.36 1.97 1.70; O 1.80 0.36 2.31; O 0.33 -0.55 -2.97; O 0.21 -2.54 1.78; O -2.36 -0.98 1.91; O -1.70 -2.76 -0.80; In 2.20 -1.71 2.02", "imaginary_wavenumber_cm⁻¹": 116}, "end": {"metals_about_the_emptied_site": "In3Zn"}, "end_over_the_start_eV": {"r²SCAN": -0.65, "HSE06": -0.6, "DD-PBE0": -0.59, "HISS": -0.47, "HSE06, relaxed": -0.61}, "barrier_eV": {"r²SCAN": 0.76, "HSE06": 0.85, "DD-PBE0": 0.88, "HISS": 1.02, "HSE06, relaxed": 0.85}, "barrier's_range_across_methods": {"eV": 0.26, "percent_of_their_mean": 30}, "zero-point_change_eV": -0.06, "rates": {"100 °C": {"prefactor_THz": 210.0, "log10_of_the_rate_per_second": {"r²SCAN": 4.0, "HSE06": 2.8, "DD-PBE0": 2.5, "HISS": 0.5, "HSE06, relaxed": 2.8}, "range_in_decades": 3.5}, "250 °C": {"prefactor_THz": 180.0, "log10_of_the_rate_per_second": {"r²SCAN": 6.9, "HSE06": 6.0, "DD-PBE0": 5.8, "HISS": 4.4, "HSE06, relaxed": 6.0}, "range_in_decades": 2.5}, "400 °C": {"prefactor_THz": 160.0, "log10_of_the_rate_per_second": {"r²SCAN": 8.5, "HSE06": 7.8, "DD-PBE0": 7.7, "HISS": 6.5, "HSE06, relaxed": 7.8}, "range_in_decades": 1.9}}}, {"hop": "the vacancy moves", "saddles_on_the_way": 2, "film's_change": {"furthest_move": "O by 2.71 Å", "move_over_0.5_Å": "5 O and 4 Zn", "bonds_broken": "2 In–O and 4 Zn–O", "bonds_made": "1 In–O and 6 Zn–O"}, "saddle": {"its_unstable_mode_moves_most": "O", "moving_O's_metals": "In at 2.00 Å (5 O), In at 2.13 Å (5 O)", "atoms_within_3.5_Å_of_the_moving_O_xyz": "O 0.00 0.00 0.00; In -1.27 -1.38 -0.69; In 1.97 0.34 0.74; O 0.85 2.05 1.52; Zn 1.38 0.34 -2.33; In -1.30 1.93 1.59; O -2.17 1.89 -0.39; O 1.44 -0.40 2.60; O 2.65 0.94 -1.08; Zn -0.23 -1.45 2.66; O -1.04 -2.67 1.32; Zn -1.01 2.49 -1.78; O -1.26 -1.06 -2.78; O 0.17 -3.05 -1.15; O 0.05 1.52 -3.09", "imaginary_wavenumber_cm⁻¹": 157}, "end": {"metals_about_the_emptied_site": "In2Zn2"}, "end_over_the_start_eV": {"r²SCAN": 0.21, "HSE06": 0.14, "DD-PBE0": 0.12, "HISS": 0.04, "HSE06, relaxed": 0.15}, "barrier_eV": {"r²SCAN": 0.98, "HSE06": 0.97, "DD-PBE0": 0.97, "HISS": 0.99, "HSE06, relaxed": 0.97}, "barrier's_range_across_methods": {"eV": 0.02, "percent_of_their_mean": 2}, "zero-point_change_eV": -0.01, "rates": {"100 °C": {"prefactor_THz": 140.0, "log10_of_the_rate_per_second": {"r²SCAN": 1.0, "HSE06": 1.0, "DD-PBE0": 1.0, "HISS": 0.9, "HSE06, relaxed": 1.1}, "range_in_decades": 0.2}, "250 °C": {"prefactor_THz": 160.0, "log10_of_the_rate_per_second": {"r²SCAN": 4.8, "HSE06": 4.8, "DD-PBE0": 4.8, "HISS": 4.7, "HSE06, relaxed": 4.9}, "range_in_decades": 0.2}, "400 °C": {"prefactor_THz": 160.0, "log10_of_the_rate_per_second": {"r²SCAN": 6.9, "HSE06": 6.9, "DD-PBE0": 6.9, "HISS": 6.8, "HSE06, relaxed": 7.0}, "range_in_decades": 0.1}}}]}, {"charge": "0", "start": {"vacant_O_site_in_the_perfect_film": {"its_metals_(and_how_many_O_each_has)": "Zn at 2.08 Å (4 O), Zn at 2.12 Å (5 O), In at 2.15 Å (6 O), In at 2.18 Å (6 O)", "Bader_charge_e": -1.27, "electron's_potential_energy_over_the_mean_at_O_eV": 0.35}, "trapped_electrons": {"of_the_highest_filled_level": "In with 4 O has 23% (and gains 0.71 e), In with 5 O has 9% (and gains 0.25 e)", "closest_of_those_metals": "In–In at 3.36 Å, against 3.88 in the perfect film"}}, "search": "12 relaxations at neighbouring places, 11 NEBs and 9 saddles", "ionising": "It can give electrons to the conduction band. In r²SCAN the lowest such way found has its top 0.01 eV over the start. That is only an upper bound, and has no rate, since the band lies well over its true edge at this k-point.", "hops": "None with a converged saddle and its electrons trapped all the way was found within about 3.5 eV, which doesn't show that there is none."}], "note_on_the_runs": "A run of rough relaxations has up to four, with the time of all and the steps of the longest.", "run_times": ["rough r²SCAN relaxations of a search, in our DFT code, 6 runs (155 atoms): 250 to 435 s each on 8 vCPUs (AMD EPYC).", "rough r²SCAN bands, with their saddles and descents, in our DFT code, 26 runs (155 atoms): 107 to 1,120 s each on 8 vCPUs (AMD EPYC, Intel Xeon).", "r²SCAN saddle search and single point, in our DFT code, 3 runs (155 atoms): 259 to 304 s each on 8 vCPUs (AMD EPYC).", "single points in HSE06, DD-PBE0, HISS, with the search for lower states, in our DFT code, 6 runs (155 atoms): 34 to 65 s each on one H200.", "HSE06 saddle search and single point, in our DFT code, 3 runs (155 atoms): 26 to 29 s each on one H200.", "r²SCAN relaxation and single point, in our DFT code, 4 runs (155 atoms): 199 to 292 s each on 8 vCPUs (AMD EPYC).", "HSE06 relaxation and single point, in our DFT code, 3 runs (155 atoms): 25 to 31 s each on one H200.", "the whole cell's rough r²SCAN force constants, by finite differences, in our DFT code, 4 runs (155 atoms): 131 to 180 s each on one H200.", "single point with r²SCAN, then the RPA, in our DFT code, 2 runs (155 atoms): 72 to 75 s each on one H200.", "the whole cell's rough r²SCAN force constants, by finite differences, in our DFT code (155 atoms): 143 s on one H100.", "single points in r²SCAN, HSE06, DD-PBE0, HISS, with the search for lower states, in our DFT code, 2 runs (155 atoms): 42 to 50 s each on one H100."]}